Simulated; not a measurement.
{"title": "Ordered monolayers of R–Si(OH)₃ (R = butyl) on hydroxylated α-Al₂O₃(0001), with 15.3 bridging OH per nm²", "method": "Plane-wave PAW DFT in VASP 6.6.1, at 0 K with no vibrations. rev-vdW-DF2 relaxed the structures, and r²SCAN+rVV10, optB88-vdW and BEEF-vdW are single points on those. The three vdW-DFs use VASP's recommended PAW datasets at 500 eV, and r²SCAN+rVV10 harder ones at 600 eV. The single points have real-space projectors, a dipole correction and on a metal a finer mesh of k-points than the relaxations. Smearing is Gaussian, of 0.15 eV on a metal and otherwise 0.03, and energies are extrapolated to none. At each density, rigid molecules with extended chains were packed from random starts, the learned potential PET-MAD-S with D3 relaxed and varied the best of those, and DFT relaxed the lowest few. The free molecule is the lowest of up to four conformers, with its chain extended.", "known_errors": "This kind of calculation missed our marks against measured monolayers, each of which was compared at its measured density, or else at the one with the lowest energy per molecule. For 33 layers the change of work function was off by 0.5 to 0.6 eV (69 to 87%, by the functional), mostly too negative, which is about as poor as guessing one value. Only 8 of those were measured from a clean face, and there rev-vdW-DF2 was off by 0.4 eV (56%). The tilts of 22 were off by 23° (109%), mostly too large. The thicknesses of 13 were off by 18%, and the densities of 18 by 19%, both mostly too small. The energies are unchecked. A second, harder search of 55 random layers found a packing over 0.1 eV lower for 3 of them, by up to 0.3 eV (16%). It moved their changes of work function, which depend strongly on the packing, by about 0.14 eV (12%) on average, and by up to 1.6 eV. Finer k-points moved 16 layers' energies by at most 0.02 eV (0.3% on average). The layer is a perfect crystal with at most three molecules in its cell, on a flat face. So small a cell can space the heads unevenly, which overstates a layer's crowding. A real layer has disordered chains, domains and pinholes, and may rebuild the face, as thiolates do on Cu, Ag and Au by binding adatoms. The search started from the stated form of the head, with acidic protons free to move, so another form may be lower. No barrier to forming the layer, or to its falling apart, was calculated. The energies leave out the entropy that a gas loses on binding, and any solvent, so they don't by themselves say which density forms. Its silanols aren't condensed with each other, as a real silane layer's partly are.", "face": {"name": "hydroxylated α-Al₂O₃(0001), with 15.3 bridging OH per nm²", "made": "The slab was cut from the bulk crystal, with 4 Al–O₃–Al layers, of which the lowest is held. Each outer Al was replaced by three H. Its back is bare and relaxed. It keeps the lattice constants of r²SCAN+rVV10, and was relaxed again in each layer's own cell."}, "molecule": {"formula": "C₄H₁₂O₃Si", "smiles": "O[Si](O)(O)CCCC", "R": "butyl"}, "equation": "O–H* + R–Si(OH)₃ → O–Si(OH)₂R* + H₂O", "notation": "* marks what is on the face, and a negative energy is downhill from the clean face and the gas. A tilt is from the face's normal, and the thickness runs from the clean face's highest atom to each molecule's highest, both other than H, and is averaged over the cell's molecules. The change of work function is that of the vacuum level over the face, against that under the slab. It leaves out band bending.", "layers": [{"molecules_per_nm²": 5.11, "area_per_molecule_Å²": 19.6, "molecules_in_the_cell": 1, "k_points": "4×4", "energy_of_the_equation_per_molecule_eV": {"rev-vdW-DF2": -0.26, "r²SCAN+rVV10": -0.31, "optB88-vdW": -0.48, "BEEF-vdW": 0.35}, "energy_per_area_in_rev-vdW-DF2_eV_per_nm²": -1.3, "change_of_work_function_eV": {"rev-vdW-DF2": 0.94, "r²SCAN+rVV10": 1.02, "optB88-vdW": 0.95, "BEEF-vdW": 0.98}, "tilt_of_each_tail_degrees": [8], "thickness_Å": 7.2, "gauche_bonds_within_the_cell's_tails": 0, "each_molecule's_bonds_to_the_face_Å": ["Si–O 1.66"], "packings_relaxed_with_the_potential": 80, "DFT's_other_packings_above_it_eV_per_molecule": [0.04, 0.09]}, {"molecules_per_nm²": 3.41, "area_per_molecule_Å²": 29.3, "molecules_in_the_cell": 2, "k_points": "3×3", "energy_of_the_equation_per_molecule_eV": {"rev-vdW-DF2": -0.75, "r²SCAN+rVV10": -0.77, "optB88-vdW": -0.94, "BEEF-vdW": -0.23}, "energy_per_area_in_rev-vdW-DF2_eV_per_nm²": -2.5, "change_of_work_function_eV": {"rev-vdW-DF2": 1.61, "r²SCAN+rVV10": 1.67, "optB88-vdW": 1.61, "BEEF-vdW": 1.63}, "tilt_of_each_tail_degrees": [18, 22], "thickness_Å": 6.5, "gauche_bonds_within_the_cell's_tails": 0, "each_molecule's_bonds_to_the_face_Å": ["Si–O 1.67", "Si–O 1.67"], "packings_relaxed_with_the_potential": 80, "DFT's_other_packings_above_it_eV_per_molecule": [0.06, 0.1]}], "between_the_densities": {"molecules_per_nm²_with_the_lowest_energy_per_molecule": {"rev-vdW-DF2": 3.41, "r²SCAN+rVV10": 3.41, "optB88-vdW": 3.41, "BEEF-vdW": 3.41}, "one_density_is_within_0.05_eV_of_the_lowest_in_every_method": true, "energy_of_each_added_molecule_eV": {"from 3.41 to 5.11 per nm²": {"rev-vdW-DF2": 0.7, "r²SCAN+rVV10": 0.6, "optB88-vdW": 0.4, "BEEF-vdW": 1.5}}, "note": "An added molecule's energy is a small difference between two layers, which magnifies their errors several times."}, "structure_of_one_layer": {"molecules_per_nm²": 3.41, "cell_Å": [[2.695, 7.779, 0.0], [-5.39, 6.223, 0.0], [0.0, 0.0, 36.0]], "atoms_Å": ["Al -5.39 6.22 1.00 held", "O -3.37 9.93 1.14 held", "O -1.52 7.68 1.14 held", "O -4.09 7.29 1.14 held", "Al 0.90 2.59 2.00 held", "Al -2.69 6.74 2.30", "O 0.61 4.05 3.31", "O -0.22 1.63 3.30", "O -3.09 8.34 3.29", "Al -0.90 4.67 4.19", "Al 0.89 2.60 4.64", "O -0.63 3.24 5.53", "O -4.27 7.18 5.47", "O -3.17 9.81 5.49", "Al -2.70 6.74 6.43", "Al -0.90 4.68 6.80", "O -2.96 8.25 7.64", "H -2.71 8.02 8.55", "O 0.67 4.24 7.61", "H 0.85 4.35 8.56", "O -2.13 10.89 7.59", "H -1.41 11.57 7.58", "Al -0.90 4.67 1.00 held", "O 1.12 8.37 1.14 held", "O -2.42 12.34 1.14 held", "O 0.40 5.74 1.14 held", "Al 0.00 7.26 2.00 held", "Al 1.80 5.19 2.30", "O -0.28 8.71 3.30", "O -1.11 6.29 3.30", "O 1.40 6.78 3.30", "Al -1.80 9.33 4.16", "Al 0.01 7.26 4.64", "O -1.52 7.89 5.49", "O 0.22 5.64 5.53", "O 1.30 8.25 5.52", "Al -3.59 11.41 6.44", "Al -1.78 9.32 6.73", "O 1.67 6.70 7.87", "O -0.27 8.87 7.65", "H -0.29 9.19 8.58", "O -0.38 1.54 7.64", "H 0.38 2.16 7.69", "Al -1.80 9.34 1.00 held", "O -2.47 5.26 1.14 held", "O -0.62 3.01 1.14 held", "O -0.50 10.40 1.14 held", "Al -3.59 4.15 2.00 held", "Al -1.80 2.08 2.30", "O -3.87 5.60 3.30", "O -2.01 10.96 3.30", "O -2.19 3.67 3.30", "Al -5.39 6.23 4.18", "Al -0.89 11.92 4.64", "O -2.44 12.56 5.50", "O -0.65 10.30 5.51", "O -2.28 5.14 5.52", "Al -1.77 2.06 6.50", "Al 2.68 7.78 6.77", "O -1.95 3.57 7.84", "O -3.83 5.75 7.56", "H -3.91 6.01 8.50", "O -1.29 6.24 7.69", "H -0.56 6.91 7.71", "Si -1.95 3.56 9.52", "O -2.31 5.13 9.98", "O -3.17 2.57 10.05", "C -0.44 2.99 10.43", "C -0.70 2.86 11.95", "C 0.58 2.56 12.73", "C 0.34 2.39 14.23", "H -1.95 5.74 9.27", "H -4.08 2.92 10.23", "H -0.07 2.03 10.04", "H 0.38 3.72 10.30", "H -1.16 3.79 12.35", "H -1.44 2.06 12.13", "H 1.31 3.37 12.56", "H 1.05 1.65 12.31", "H 1.27 2.19 14.77", "H -0.12 3.29 14.66", "H -0.35 1.55 14.42", "Si 1.88 6.64 9.52", "O 2.23 5.03 9.87", "O 3.19 7.56 10.00", "C 0.43 7.22 10.53", "C 0.33 6.61 11.94", "C 1.60 6.72 12.79", "C 1.37 6.34 14.25", "H 2.67 4.70 9.00", "H 4.03 7.12 10.30", "H 0.52 8.32 10.61", "H -0.51 7.04 9.99", "H -0.50 7.12 12.48", "H 0.04 5.55 11.87", "H 1.99 7.75 12.73", "H 2.39 6.08 12.36", "H 2.29 6.41 14.84", "H 0.62 7.00 14.72", "H 1.00 5.30 14.33"]}, "run_times": ["rev-vdW-DF2 relaxation of a molecule in VASP, with the learned potential PET-MAD-S choosing the steps, 2 runs (20 atoms): 282 to 337 s each on 32 vCPUs (AMD EPYC).", "single points of a molecule in VASP, in rev-vdW-DF2, optB88-vdW, BEEF-vdW (20 atoms): 287 s on 32 vCPUs (AMD EPYC).", "single points of a molecule in VASP, in r²SCAN+rVV10 (20 atoms): 212 s on 32 vCPUs (Intel Xeon).", "rev-vdW-DF2 relaxation of a molecule in VASP, with the learned potential PET-MAD-S choosing the steps (3 atoms): 206 s on 8 vCPUs (AMD EPYC).", "single points of a molecule in VASP, in rev-vdW-DF2, optB88-vdW, BEEF-vdW (3 atoms): 410 s on 8 vCPUs (AMD EPYC).", "single points of a molecule in VASP, in r²SCAN+rVV10 (3 atoms): 295 s on 8 vCPUs (AMD EPYC).", "search over packings with the learned potential PET-MAD-S and D3 (39 atoms): 377 s on 16 vCPUs (AMD EPYC).", "rev-vdW-DF2 relaxation in VASP, with the learned potential PET-MAD-S choosing the steps, 5 runs (22 to 39 atoms): 281 to 908 s each on 16 vCPUs (AMD EPYC).", "single points in VASP, in rev-vdW-DF2, optB88-vdW, BEEF-vdW, 2 runs (22 to 39 atoms): 356 to 549 s each on 16 vCPUs (AMD EPYC).", "single points in VASP, in r²SCAN+rVV10, 4 runs (22 to 100 atoms): 396 to 948 s each on 32 vCPUs (AMD EPYC, Intel Xeon).", "single points in VASP, in rev-vdW-DF2, with spin (39 atoms): 253 s on 16 vCPUs (AMD EPYC).", "search over packings with the learned potential PET-MAD-S and D3 (100 atoms): 723 s on 32 vCPUs (AMD EPYC).", "rev-vdW-DF2 relaxation in VASP, with the learned potential PET-MAD-S choosing the steps, 6 runs (66 to 100 atoms): 956 to 2,745 s each on 32 vCPUs (AMD EPYC, Intel Xeon).", "single points in VASP, in rev-vdW-DF2, optB88-vdW, BEEF-vdW, 2 runs (66 to 100 atoms): 495 to 638 s each on 32 vCPUs (AMD EPYC).", "single points in VASP, in rev-vdW-DF2, with spin (100 atoms): 373 s on 32 vCPUs (Intel Xeon)."]}